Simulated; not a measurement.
{"what": "One Ar atom of 50 eV hits bare amorphous Al₂O₃, along the normal, as an ion from a plasma would", "aimed_at": "point 1 of an evenly scattered sequence", "series": "Other records change one of the energy, the projectile, the angle, the aim and the surface.", "method": "Born–Oppenheimer dynamics on r²SCAN forces from plane-wave PAW DFT in VASP, at a cutoff of 400 eV, with the PAW files Al_GW, O_GW_new, H_GW and Ar_GW, the Γ point, Gaussian smearing of 0.08 eV and no dipole correction. Our script moved the atoms by velocity Verlet, with a varying time step. The slab was relaxed in r²SCAN, to forces of 0.03 eV/Å, and starts at rest, with no thermal or zero-point motion. The Ar arrives as a neutral atom with 50 eV far from the surface, and stands for an ion that has been neutralised on its way in. The atoms at the slab's back are on weak springs, with friction and a mass of at least 16 daltons, so that they take up the shock as a deep solid would. Atoms over 6.0 Å to the side of the first contact have a weaker friction, which takes up what would have spread sideways, unless the projectile has touched them or they're off their sites. Spin-polarised states are tried as atoms come loose. They're also tried every 70 steps while a bond is broken. From 150 fs on, up to 32 more trials come every four steps while a recoil of B, C, N, O, S, Se, Mo or W that has been torn from its bonds has no moment, or has come back with a high spin (when a lower one is tried), and up to 20 of them every ten steps while a bond is broken and there's no spin. A torn recoil counts as loose. If a trial's state is lower, and the atom or group that gains the moment is loose, that gets the difference back as motion, having been pulled back by too high a state. Otherwise the difference is lost. Whatever comes clear of the slab is taken out of the cell, and its energy is corrected for the rest of its way by calculating it and the slab apart. The run ends 60 fs after the last atom had 1 eV or was on its way out, or at a limit of time or steps. It goes on for up to 510 fs after the hardest collision while a halogen, or a projectile heavier than He, is driven in and most of the energy is potential, since it may then rebound. If a bond has changed, an atom other than H is over 2 Å from its place, or the slab has gained or lost an atom, it's then relaxed with its back held, which is a sudden quench.", "surface": "The slab was cut from a glass that the learned potential PET-MAD-S 1.6 quenched from the melt, and that r²SCAN+rVV10 relaxed to zero stress. Its lower part is held, and carries three split water molecules. That potential placed the water, and annealed the slab, and r²SCAN+rVV10 then chose among several forms. This is one patch of 1.1 nm² of one glass, whose sites differ from each other and from other patches'. For this impact it was repeated sideways, to 2 times the area. The cell is Al₇₂O₁₁₄H₁₂, over 222 Å², and 10.1 Å thick. Here only 60 atoms count as its back, and the rest are free.", "known_errors": "This is one trajectory, and no yield or mean. The first collision changes smoothly with the aim and the energy, but what leaves and what damage stays can change wholly with a shift of a few tenths of an Å, as a real surface's vibrations would bring. The surface is undamaged, where one under a plasma is soon disordered. The electrons stay in their ground state, so an ion's neutralisation energy and any heating of the electrons are left out. Along the part of its path that lies no more than 1 Å outside the slab, Lindhard and Scharff's formula puts the projectile's loss to them at 1.1 eV (2% of its energy), which is only a rough guide for so slow an atom, and ignores the slab's gap, which should lessen it. The usual cells' sizes and frictions were tested with the learned potential NEP89 and a ZBL repulsion, on 780 impacts of Ar at 25 to 75 eV on 13 surfaces, against cells of about 800 to 1,500 atoms, which for the amorphous ones were wider but no deeper. The projectile's fate was the same in 97%, and the energy that it kept differed by a mean 0.4% of the impact's. Where either cell lost an atom off its top, both lost as many in about 70%. The counts of broken bonds differed by 28% of their mean. This sort of impact hasn't been checked against measurements.", "depths": "Depths count down from the host's top, which is the highest atom of its own elements in the slab at rest, outside any loose molecule, and are negative above that. Bonds are judged by distance.", "first_atoms_near_the_line_of_flight_in_r²SCAN": [{"atom": "O", "depth_Å": 0.64, "off_the_line_by_Å": 0.79, "bonded_to": "3 Al", "its_shortest_bond_Å": 1.7, "Bader_charge_e": -1.64}, {"atom": "Al", "depth_Å": 1.16, "off_the_line_by_Å": 0.88, "bonded_to": "4 O", "its_shortest_bond_Å": 1.69, "Bader_charge_e": 2.46}, {"atom": "O", "depth_Å": 1.85, "off_the_line_by_Å": 1.96, "bonded_to": "3 Al", "its_shortest_bond_Å": 1.75, "Bader_charge_e": -1.66}, {"atom": "O", "depth_Å": 2.64, "off_the_line_by_Å": 1.13, "bonded_to": "3 Al", "its_shortest_bond_Å": 1.78, "Bader_charge_e": -1.68}], "outcome_in_r²SCAN": "The Ar is reflected, and keeps 2.16 eV (4.3% of its energy). Nothing else leaves within 232 fs. Once relaxed, atoms of the slab that have moved by over 1 Å: 2 Al and 3 O (the deepest began 4.1 Å beneath the host's top). The furthest move is 1.41 Å. Bonds between its remaining atoms that are broken: 5 Al–O. New ones: 7 Al–O (1.80 to 2.19 Å).", "the_trajectory_in_r²SCAN": {"fs": 232, "steps": 129, "the_projectile's_greatest_depth_Å": 0.62, "its_closest_approaches_Å": {"Al": 1.45, "O": 1.52}, "what_came_clear": [{"what": "Ar", "through": "the top", "clear_after_fs": 174, "kinetic_energy_far_away_eV": 2.16, "degrees_from_the_normal": 38, "turned_by_degrees": 142, "cost_of_the_rest_of_its_way_when_taken_out_eV": 0.03}], "greatest_kinetic_energy_of_one_of_the_slab's_atoms_eV": {"Al": {"in_the_trajectory": 17.38, "from_a_head-on_collision_of_two_free_atoms": 48.12}, "O": {"in_the_trajectory": 10.96, "from_a_head-on_collision_of_two_free_atoms": 40.84}}, "where_the_energy_is_at_the_end_eV": {"the_motion_of_all_that_left": 2.16, "the_motion_of_all_that_stayed": 14.92, "potential_energy": 15.98, "taken_up_by_friction": 17.42, "lost_by_the_total's_error": -0.49}, "some_steps": {"columns": ["fs", "the projectile's depth, Å", "its kinetic energy, eV", "its nearest atom, Å", "the slab's kinetic energy, eV", "the potential energy, eV"], "rows": [[0.8, -2.62, 50.02, "O 3.36", 0.0, -0.02], [5.0, -1.97, 49.86, "O 2.73", 0.0, 0.14], [9.2, -1.32, 48.35, "O 2.13", 0.03, 1.61], [13.4, -0.7, 40.66, "O 1.65", 1.13, 8.21], [19.0, -0.03, 18.69, "Al 1.50", 11.71, 19.58], [20.0, 0.06, 14.11, "Al 1.46", 14.5, 21.41], [31.6, 0.48, 2.61, "O 2.23", 29.49, 17.94], [52.6, 0.62, 1.22, "Al 2.27", 21.21, 27.52], [79.8, 0.33, 1.53, "Al 2.51", 16.9, 29.62], [101.3, -0.12, 2.02, "O 2.83", 18.3, 25.58], [139.3, -1.07, 2.2, "O 3.51", 18.0, 22.11], [157.9, -1.55, 2.19, "O 3.54", 17.6, 20.51], [198.9, null, null, null, 16.61, 17.48]]}}, "the_hardest_collision": {"about": "The step with the greatest force on the projectile, before anything had left. Its potential energy counts from the slab at rest and the projectile far away, and is a single point in each method on r²SCAN's structures.", "fs": 20.0, "depth_Å": 0.06, "nearest_atom": "Al", "distance_Å": 1.46, "r²SCAN_force_eV_per_Å": 54.4, "the_projectile's_kinetic_energy_eV": 14.11, "potential_energy_eV": {"r²SCAN": 21.41, "r²SCAN+rVV10": 21.25, "PBEsol": 20.77, "RPBE": 22.29}, "the_methods'_spread": "1.52 eV, which is 3% of the impact's energy", "potential_energy_in_tests_eV": {"r²SCAN with more k-points": 21.41}}, "afterwards": {"about": "The slab was relaxed in r²SCAN to forces of 0.04 eV/Å, which can leave a few tenths of an eV of strain. The lasting energy is that of this slab, and of each atom or group that was taken out, relaxed and at rest, over the untouched slab's and the free projectile's. The other methods' are single points on r²SCAN's structures.", "lasting_energy_eV (negative is downhill)": {"r²SCAN": 1.46, "r²SCAN+rVV10": 1.38, "PBEsol": 1.31, "RPBE": 1.89}, "methods_on_its_sign": "they agree", "starting_places_with_no_like_atom_within_1_Å": "2 Al and 3 O", "the_furthest_moves_of_over_1_Å": ["O from 0.19 0.77 -0.64 to 0.41 0.89 -2.03", "Al from 0.23 -0.84 -1.16 to 0.60 -0.83 -2.47", "Al from -0.39 -1.63 -4.06 to -0.38 -2.43 -4.98", "O from 0.04 2.35 -2.57 to -0.42 3.28 -3.03", "O from 0.17 -2.50 -0.84 to 0.99 -2.31 -1.43"]}, "starting_structure": {"about": "36 atoms at and beneath the first contact, relaxed in r²SCAN. All places are in Cartesian Å, with x and y from the aim, and z from the host's top. The line of flight crosses x = y = 0 at z = 2.01.", "cell": [[10.29, 10.699, 0.0], [-10.437, 10.699, 0.0], [0.0, 0.0, 24.1]], "r²SCAN_gap_on_these_k-points_eV": 4.3, "atoms": ["O 0.27 3.35 0.00", "Al 1.85 3.52 -0.49", "O 0.19 0.77 -0.64", "O 0.17 -2.50 -0.84", "Al -0.78 2.26 -0.93", "Al 0.23 -0.84 -1.16", "O -2.41 1.19 -1.18", "O -2.06 3.61 -1.22", "O 4.82 0.41 -1.23", "O 2.57 2.11 -1.27", "O -2.15 -4.29 -1.46", "O -3.50 -1.66 -1.58", "Al 4.25 1.92 -1.69", "Al -3.38 2.59 -1.72", "Al -3.65 -3.42 -1.72", "O 1.86 -0.60 -1.85", "Al -0.64 -3.52 -1.92", "Al 1.38 1.15 -2.18", "Al -2.57 -0.20 -2.24", "Al -5.00 -0.83 -2.25", "O 2.71 -3.84 -2.51", "Al 2.47 -2.09 -2.54", "O 0.04 2.35 -2.57", "O -0.90 -0.68 -2.64", "O 4.22 -1.97 -2.85", "O -3.92 0.02 -3.39", "O -3.30 2.49 -3.44", "O 1.99 3.90 -3.51", "O -1.23 -3.11 -3.60", "O 1.29 -2.09 -3.89", "Al -0.39 -1.63 -4.06", "O 1.67 1.14 -4.08", "Al 0.45 2.56 -4.30", "O -1.22 2.08 -4.96", "Al 2.84 0.54 -5.31", "O -0.87 -0.90 -5.54"]}, "run_times": ["r²SCAN relaxation in VASP (198 atoms): 1,789 s on 32 vCPUs (AMD EPYC).", "single points of a free atom or molecule in VASP, in several spin states (r²SCAN) (1 atoms): 32 s on 16 vCPUs (AMD EPYC).", "a leg of a r²SCAN trajectory in VASP, 4 runs (199 atoms): 6,180 to 7,596 s each on 32 vCPUs (AMD EPYC).", "r²SCAN relaxation in VASP, after an impact (198 atoms): 3,875 s on 32 vCPUs (AMD EPYC).", "single points in VASP (r²SCAN, r²SCAN+rVV10, PBEsol, RPBE), 3 runs (198 to 199 atoms): 445 to 621 s each on 32 vCPUs (AMD EPYC).", "single points of a free atom or molecule in VASP, in several spin states (r²SCAN, r²SCAN+rVV10, PBEsol, RPBE) (1 atoms): 54 s on 16 vCPUs (AMD EPYC).", "r²SCAN single point in VASP, with Bader's charges by critic2 (198 atoms): 412 s on 32 vCPUs (AMD EPYC).", "single point in VASP (r²SCAN), 2 runs (198 to 199 atoms): 510 to 919 s each on 32 vCPUs (AMD EPYC)."]}